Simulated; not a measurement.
{"series": "Pairs of Li on a site of Be with a defect on a site of O in wurtzite BeO, at the charge +1", "what_changes": "the partner", "about": "These values are gathered from the members' own records, and the series may have further members that aren't given here. A pair of members is compared in the methods that have both. The methods disagree on it if two put it in opposite orders, each by more than any stated margin, and it's otherwise too close to tell if one is within that margin. Signs are counted likewise. A percentage is null where the mean size is within the margin. Agreement between methods doesn't show that they're right.", "quantities": [{"quantity": "the relaxation volume with the Fermi level tied to the conduction band's edge, in Å³", "methods_and_checks": ["Plane-wave PAW DFT, from supercells' stresses, with each method on its own lattice. Against measurements, and as a share of their mean size, HSE06 missed the volumes of 12 dopants in Si, Ge, GaAs and diamond by 20% on average, the pressure shifts of 16 levels in Si, Ge, GaAs and InP by 19%, and the traceless dipoles of 6 defects in Si and diamond by 26%, with every clear sign right. Most of those levels' shifts are largely the band's own. No other host was checked, and so no oxide or nitride."], "members": [{"member": "F on a site of O", "HSE06": 14.6, "DD-r²SCAN": 14.7, "HSEsol": 14.1}, {"member": "a vacancy of O", "HSE06": 15.2, "DD-r²SCAN": 15.0, "r²SCAN": 15.0}], "agreement": {"margin": 0.7, "all methods": {"on_each_member's_sign": {"agree": 2, "disagree": 0}, "on_each_pair's_order": {"agree": 0, "disagree": 0, "too_close_to_tell": 1}}, "DD-r²SCAN against HSE06": {"on_each_member's_sign": {"agree": 2, "disagree": 0}, "on_each_pair's_order": {"agree": 0, "disagree": 0, "too_close_to_tell": 1}, "mean_difference": -0.05, "mean_absolute_difference_as_percent_of_the_mean_size": 1.0, "mean_absolute_difference_in_changes_between_members_as_percent_of_their_mean_size": null}}}]}